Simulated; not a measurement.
{"title": "Diffusion of Pd through ordered TiAlN₂, as an interstitial", "series": ["Guests in ordered TiAlN₂, between the sites", "Pd in conducting nitrides, between the sites"], "method": "Plane-wave PAW DFT in our DFT code, in a neutral periodic cell of the ideal crystal, of fixed size, at 0 K, with no zero-point energy or spin–orbit coupling. The learned potential PET-OMat-S 1.0 proposed starting structures, and gives none of the values. r²SCAN relaxed them with quicker settings: a 2×2×2 k-mesh, a smearing of 0.2 eV, coarser grids, larger cores for a host's late metals, and plane waves that fade out around 390 eV. r²SCAN's energies are single points at those structures, on a 6×6×6 mesh (interpolated from a coarser one) with that cutoff at 510 eV and a search for lower electronic and magnetic states, and are extrapolated from a smearing of 0.1 eV to none. PBEsol, RPBE and optB86b-vdW gave single points on the coarse mesh, with spin only where r²SCAN has moments and with those structures stretched to each one's own lattice, and take r²SCAN's correction for the mesh.", "search": "The potential found 14 forms and tried 57 paths between them. r²SCAN then made 16 relaxations, screened the saddles that could matter by single points, and made 2 climbing-image elastic bands, from bent starts. No saddle's vibrations were calculated. The search lets the guest push out a host atom that stays near, but adds no other defect to the ideal crystal. This is diffusion through the perfect lattice, while in a real film grain boundaries are often much faster.", "definitions": "The migration barrier is the highest saddle of the lowest path found on which the guest can travel without end, over the defect's lowest form. The highest saddle over the guest's own element is the solution energy plus the barrier. The guest comes from face-centred cubic Pd. A relaxation volume is by how much the defect would swell the crystal at a fixed shape (which the bulk modulus also assumes), and directions are on the conventional cell's three axes.", "known_errors": "Interstitials' barriers in compounds haven't been checked against measurements. In tests, a final mesh 1.6 times as dense moved 9 barriers by 0.01 eV on average (0.4% of their size, and 0.03 eV at most), and 21 vacancies' formation energies by 0.03 eV on average (1.4% of their size, and 0.13 eV at most). Cells of twice the size moved 14 barriers by 0.09 eV on average (3.0% of their size, and 0.39 eV at most), and 12 vacancies' formation energies by 0.07 eV on average (2.3% of their size, and 0.29 eV at most). VASP in our DFT code's place moved 7 barriers by 0.01 eV on average (0.3% of their size, and 0.02 eV at most), and 4 vacancies' formation energies by 0.01 eV on average (0.3% of their size, and 0.02 eV at most). The search can miss a lower path or form. Of 53 routes that a test searched again, twice as hard and with other potentials, 4 ended with a saddle or a resting form over 0.1 eV lower, and 2 with one that much higher, by up to 23% of the barrier. ", "host": {"name": "ordered TiAlN₂", "structure": "rock salt with its two metals in the γ-LiFeO₂ order, as a model of the random alloy", "space_group": "I4_1/amd (141)", "r²SCAN lattice constants, Å": [4.155, 4.155, 8.316], "r²SCAN bulk modulus, GPa": 278, "supercell": "128 sites, at least 11.75 Å from their images", "formation energy, eV per atom": {"r²SCAN": -1.56, "PBEsol": -1.51, "RPBE": -1.14, "optB86b-vdW": -1.54}, "r²SCAN mean Bader charges, e": {"Ti": 1.85, "Al": 2.54, "N": -2.19}}, "values": {"migration barrier, eV": {"r²SCAN": 1.74, "PBEsol": 1.67, "RPBE": 1.62, "optB86b-vdW": 1.69}, "solution energy, eV": {"r²SCAN": 9.15, "PBEsol": 8.89, "RPBE": 8.4, "optB86b-vdW": 8.8}, "highest saddle over the guest's own element, eV": {"r²SCAN": 10.89, "PBEsol": 10.56, "RPBE": 10.03, "optB86b-vdW": 10.49}, "directions": "That barrier is for travel along [1 0 0] or any equivalent.", "migration barrier in all three dimensions, eV": {"r²SCAN": 1.92, "PBEsol": 1.76, "RPBE": 1.78, "optB86b-vdW": 1.81}, "agreement": "r²SCAN, PBEsol, RPBE and optB86b-vdW put the migration barrier from 1.62 to 1.74 eV, a spread of 7% of r²SCAN's value."}, "rates": {"about": "Each is log₁₀ of a rate in s⁻¹, as ν exp(−E/kT) with that functional's energy. ν is 4.3 THz, the frequency in a sine-shaped well of the limiting hop's r²SCAN height, length and mass. That leaves out the entropy and the number of equivalent hops, which can add two or more decades, and an error of 0.1 eV is 0.75 decades at 400 °C.", "one interstitial's passages over the highest saddle": {"100 °C": {"r²SCAN": -10.8, "PBEsol": -9.9, "RPBE": -9.3, "optB86b-vdW": -10.2}, "400 °C": {"r²SCAN": -0.4, "PBEsol": 0.1, "RPBE": 0.5, "optB86b-vdW": -0.0}, "800 °C": {"r²SCAN": 4.5, "PBEsol": 4.8, "RPBE": 5.0, "optB86b-vdW": 4.7}}}, "the lowest form, in r²SCAN": {"form": "The guest lies off the sites, 1.47 Å from the nearest.", "guest's nearest atoms' distances, Å": {"N": [1.95, 1.95, 2.33, 2.33], "Al": [2.16, 2.16], "Ti": [2.39, 2.39]}, "guest's Bader charge, e": -0.54, "guest's Bader volume, Å³": 14.2, "guest's moment, μB": 0.0, "relaxation volume, Å³": 26.3, "atoms around the guest (x y z from it, Å)": "N 1.42 -0.46 -1.25; N -1.42 -0.46 1.25; Al -1.47 -0.74 -1.39; Al 1.47 -0.74 1.39; N -1.07 1.70 -1.18; N 1.07 1.70 1.18; Ti 1.15 1.72 -1.19; Ti -1.15 1.72 1.19; Ti 1.04 -2.44 -1.01; Ti -1.04 -2.44 1.01; N -1.10 -2.59 -1.20; N 1.10 -2.59 1.20; N -1.05 -0.47 -3.13; N 1.05 -0.47 3.13; N -3.23 -0.47 -0.96; Ti 1.08 -0.46 -3.19; N 3.23 -0.47 0.96; Ti -1.08 -0.46 3.19; Al -3.25 -0.47 1.06; Al 3.25 -0.47 -1.06"}, "the highest saddle, in r²SCAN": {"on a hop in which": "the guest moves 2.08 Å", "guest's nearest atoms' distances, Å": {"N": [1.88, 1.98], "Al": [2.07], "Ti": [2.17]}, "guest's Bader charge, e": -0.27, "guest's Bader volume, Å³": 13.1, "guest's moment, μB": 0.0, "relaxation volume, Å³": 26.9, "atoms around the guest (x y z from it, Å)": "N -1.38 0.00 -1.27; N 1.30 0.00 1.49; Al 1.67 0.00 -1.22; Ti -1.26 0.00 1.77; Ti -1.01 2.06 -0.90; Ti -1.01 -2.06 -0.90; N 1.21 2.08 -0.74; N 1.21 -2.09 -0.74; Al 1.16 2.05 1.31; Al 1.16 -2.05 1.31; N -0.99 2.06 1.45; N -0.99 -2.07 1.45; N 1.15 0.00 -2.92; Al -0.95 0.00 -3.03; Al -3.16 0.00 -0.84; N -3.10 0.00 1.20"}, "path": {"about": "Energies here are r²SCAN's with the quicker settings, over form A, which is the lowest with the final ones. These hops can be repeated without end, and each round advances the guest by 2.08 Å along [1 0 0] on average.", "forms": {"A": {"energy, eV": 0.0, "form": "The guest lies off the sites, 1.47 Å from the nearest."}}, "hops": [{"from": "A", "to": "A", "in which": "the guest moves 2.08 Å", "top, eV": 1.75}]}, "run_times": ["r²SCAN relaxation of the perfect supercell, in our DFT code (128 atoms): 61 s on 16 vCPUs (AMD EPYC).", "r²SCAN single points at the full cutoff, on the fine mesh with a search for lower electronic states, and on the coarse mesh, in our DFT code (128 atoms): 960 s on 16 vCPUs (AMD EPYC).", "single points in PBEsol, RPBE, optB86b-vdW, in our DFT code (128 atoms): 77 s on 8 vCPUs (AMD EPYC).", "relaxations of a reference crystal or molecule in each functional, in our DFT code, 10 runs (1 to 8 atoms): 6 to 107 s each on 8 vCPUs (AMD EPYC, Intel Xeon).", "a search for forms and paths with the learned potential PET-OMat-S 1.0, which only proposes structures (129 atoms): 786 s on 8 vCPUs (Intel Xeon).", "a stretch of the search for the lowest path, which is many r²SCAN relaxations and elastic bands, in our DFT code (129 atoms): 96 s on one H100.", "r²SCAN single points at the full cutoff, on the fine mesh with a search for lower electronic states, and on the coarse mesh, in our DFT code, 3 runs (129 atoms): 45 to 76 s each on one H100.", "single points in PBEsol, RPBE, optB86b-vdW, in our DFT code (129 atoms): 18 s on one H100."]}